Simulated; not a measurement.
{"subject": "Segregation of Sc to the Σ7 (321)[-111] symmetric tilt boundary of Mo (bcc)", "series": ["Guests at the Σ7 (321)[-111] symmetric tilt boundary of Mo (bcc), in which the guest changes", "Sc at the grain boundaries of Mo (bcc), in which the boundary changes", "Sc at the Σ7 (321)[-111] symmetric tilt boundary of bcc metals, in which the host changes"], "method": "Plane-wave PAW r²SCAN, at a cutoff of 450 eV, with no spin–orbit coupling, zero-point energy or entropy. The periodic cell has 150 sites and one guest for every 0.93 nm² of the boundary, 9.3 Å from its images. Its size is fixed, and its second boundary, whose atoms are held, is 12.9 Å away. The learned potential PET-MAD proposed forms at the boundary from 24 starts. r²SCAN relaxed 7 of those forms, mostly the likeliest to be lowest. The perfect crystal, in a cell of 128 sites, was searched likewise. The starts had the guest both on sites and in holes, and an atom that it replaces goes to the perfect crystal. A guest beside a vacancy wasn't tried, and a large one may lie lower there. Relaxations ran to 0.015 eV/Å, looser than the program's default, on 4 k-points with a Gaussian smearing of 0.25 eV. Each energy is a single point on 26 k-points, at a smearing of 0.15 eV, with a search for lower electronic states, extrapolated to no smearing. In those the program solves a few k-points and interpolates to the rest, which isn't its default, and the search's trials take a coarser mesh. The other cells' meshes are about as dense. The other methods are such single points on r²SCAN's lowest structures, scaled to their own volume of Mo: PBEsol (300 eV, lengths × 0.9932) and RPBE (300 eV, lengths × 1.008). Neighbours are an element's atoms up to 1.25 times as far as its nearest. A segregation energy is a form's energy less that of the guest's lowest form in the perfect crystal, so a negative one means that the boundary binds it. Whether the guest would dissolve or precipitate isn't tested.", "known_errors": "In our tests on 14 cases in metals, twice the area moved the lowest segregation energy by 0.04 eV on average (6% of the mean size, and at most 0.20 eV), and the change in the work of separation by 0.05 eV on average (5% of the mean size, and at most 0.39 eV). Harder searches on other potentials found a form over 0.05 eV lower, in the bulk or at the boundary, in none of 40 random cases, and on the faces in 1 of 40.", "lab_check": "This sort missed its lab check, of segregation energies in metals. Differences between guests' enthalpies in one metal were off by 0.43 eV, or 139% of their measured size. The median of three of our higher-energy boundaries stood for a polycrystal. Ours is the lowest site's energy at 0 K, while a measurement is made hot, and averages over many sites.", "clean_boundary": {"method": "r²SCAN", "crystal": "bcc", "sigma": 7, "disorientation_deg": 38.21, "energy_J_m2": 1.988, "excess_volume_A": 0.24, "work_of_separation_J_m2": 4.53, "roomiest_hole_radius_A": 2.08, "roomiest_hole_radius_in_the_bulk_A": 1.76, "repeat_in_coincidence_cells": 1, "found_by": "A search of 2,444 trials on interatomic potentials, ranked by the learned PET-MAD, varied the grains' slide, the boundary's number of atoms and its repeat, at the crystal's composition. r²SCAN relaxed the lowest candidates, and this is the lowest of those that ended soundly, or the simplest that ties with it."}, "in_the_perfect_crystal": [{"form": "in place of Mo", "r²SCAN": {"site_without_the_guest": {"neighbours": "14 Mo at a mean 2.91 Å", "Voronoi_volume_A3": 15.6}, "guest_to_neighbours_A": {"Mo": [2.78, 2.78, 2.78, 2.78, 2.78, 2.78, 2.78, 2.78, 3.15, 3.15, 3.15, 3.15, 3.15, 3.15]}, "guest_Voronoi_volume_A3": 16.3, "largest_move_of_the_host_A": 0.05, "guest_Bader_charge_e": 1.36}}], "at_the_boundary": [{"form": "in place of Mo, 0.9 Å from the plane (the roomiest site)", "such_places_per_nm2": 5.38, "r²SCAN": {"site_without_the_guest": {"neighbours": "12 Mo at a mean 2.96 Å", "Voronoi_volume_A3": 18.0}, "guest_to_neighbours_A": {"Mo": [2.79, 2.84, 2.86, 2.88, 2.94, 3.07, 3.08, 3.14, 3.2, 3.23, 3.26, 3.37, 3.44]}, "guest_Voronoi_volume_A3": 19.6, "largest_move_of_the_host_A": 0.24, "guest_Bader_charge_e": 1.45, "segregation_energy_eV": -0.76}}, {"form": "in place of Mo, 2.3 Å from the plane", "such_places_per_nm2": 5.38, "r²SCAN": {"site_without_the_guest": {"neighbours": "12 Mo at a mean 2.91 Å", "Voronoi_volume_A3": 17.1}, "guest_to_neighbours_A": {"Mo": [2.71, 2.75, 2.81, 2.81, 2.87, 2.97, 3.0, 3.03, 3.11, 3.22, 3.29, 3.35, 3.37]}, "guest_Voronoi_volume_A3": 18.4, "largest_move_of_the_host_A": 0.19, "guest_Bader_charge_e": 1.4, "segregation_energy_eV": -0.29}}, {"form": "in place of Mo, 0.8 Å from the plane", "such_places_per_nm2": 5.38, "r²SCAN": {"site_without_the_guest": {"neighbours": "13 Mo at a mean 2.92 Å", "Voronoi_volume_A3": 16.4}, "guest_to_neighbours_A": {"Mo": [2.77, 2.79, 2.83, 2.84, 2.87, 2.87, 2.89, 2.91, 3.12, 3.15, 3.16, 3.16, 3.32]}, "guest_Voronoi_volume_A3": 17.8, "largest_move_of_the_host_A": 0.18, "guest_Bader_charge_e": 1.38, "segregation_energy_eV": -0.12}}, {"form": "in place of Mo, 3.6 Å from the plane", "such_places_per_nm2": 5.38, "r²SCAN": {"site_without_the_guest": {"neighbours": "14 Mo at a mean 2.92 Å", "Voronoi_volume_A3": 15.8}, "guest_to_neighbours_A": {"Mo": [2.69, 2.71, 2.78, 2.79, 2.81, 2.82, 2.83, 2.97, 3.08, 3.09, 3.16, 3.18, 3.2, 3.24]}, "guest_Voronoi_volume_A3": 16.6, "largest_move_of_the_host_A": 0.12, "guest_Bader_charge_e": 1.37, "segregation_energy_eV": 0.04}}, {"form": "in place of Mo, 2.0 Å from the plane", "such_places_per_nm2": 5.38, "r²SCAN": {"site_without_the_guest": {"neighbours": "13 Mo at a mean 2.88 Å", "Voronoi_volume_A3": 15.7}, "guest_to_neighbours_A": {"Mo": [2.71, 2.77, 2.77, 2.8, 2.82, 2.82, 2.83, 2.85, 3.04, 3.11, 3.12, 3.16, 3.27]}, "guest_Voronoi_volume_A3": 16.8, "largest_move_of_the_host_A": 0.14, "guest_Bader_charge_e": 1.36, "segregation_energy_eV": 0.06}}, {"form": "in place of Mo, 2.9 Å from the plane", "such_places_per_nm2": 5.38, "r²SCAN": {"site_without_the_guest": {"neighbours": "13 Mo at a mean 2.88 Å", "Voronoi_volume_A3": 15.5}, "guest_to_neighbours_A": {"Mo": [2.64, 2.72, 2.75, 2.77, 2.79, 2.8, 2.85, 2.94, 3.04, 3.09, 3.12, 3.16, 3.21]}, "guest_Voronoi_volume_A3": 16.3, "largest_move_of_the_host_A": 0.08, "guest_Bader_charge_e": 1.34, "segregation_energy_eV": 0.11}}, {"form": "in place of Mo, 0.5 Å from the plane (the tightest site)", "such_places_per_nm2": 5.38, "r²SCAN": {"site_without_the_guest": {"neighbours": "11 Mo at a mean 2.80 Å", "Voronoi_volume_A3": 15.5}, "guest_to_neighbours_A": {"Mo": [2.54, 2.66, 2.77, 2.77, 2.79, 2.79, 2.87, 2.91, 3.07, 3.07, 3.13]}, "guest_Voronoi_volume_A3": 16.6, "largest_move_of_the_host_A": 0.15, "guest_Bader_charge_e": 1.27, "segregation_energy_eV": 0.28}}], "lowest_form": {"segregation_energy_eV": {"r²SCAN": -0.76, "PBEsol": -0.69, "RPBE": -0.73}, "agreement": "The methods agree on the sign. In r²SCAN, PBEsol and RPBE the boundary binds the guest. They span 0.07 eV, or 9% of the largest."}, "cohesion": {"method": "The cell is parted at the weakest cut that was found for the clean boundary (others may be as weak) by 13 Å of vacuum, with a dipole correction, and relaxed. The change in the work of separation is the guest's energy on the faces less that in its lowest form at the boundary (Rice and Wang's measure), so a positive one strengthens it and a negative one embrittles it. This is ideal brittle parting, with no plasticity, and it matters only as far as the guest gathers there. r²SCAN relaxed 4 of the potential's forms on the faces.", "lab_check": "This sort passed its lab check, of the sign of a guest's effect on cohesion in metals. Most of those measurements are loose, and the size of the change is unchecked.", "with_the_guest_in_its_lowest_form_on_or_just_under_either_face": {"form": "in place of Mo, 0.4 Å beyond the outermost plane of a face", "r²SCAN": {"site_without_the_guest": {"neighbours": "8 Mo at a mean 2.80 Å"}, "guest_off_that_site_A": 0.38, "guest_to_neighbours_A": {"Mo": [2.85, 2.85, 2.87, 2.94, 2.94, 3.12, 3.24, 3.28]}, "largest_move_of_the_host_A": 0.17, "guest_Bader_charge_e": 1.26, "change_in_work_function_eV": -0.24, "segregation_energy_eV": -1.27}, "change_in_work_of_separation_eV_per_guest": {"r²SCAN": -0.51, "PBEsol": -0.59, "RPBE": -0.43}, "at_this_coverage": {"r²SCAN": {"J_m2": -0.09, "percent_of_the_clean_work": -1.9}}, "agreement": "The methods agree on the sign. In r²SCAN, PBEsol and RPBE it lowers the work of separation of the boundary. They span 0.16 eV, or 27% of the largest."}, "with_the_guest_left_where_that_cut_finds_it": {"form": "in place of Mo, 0.3 Å beneath the outermost plane of a face, though open to the vacuum", "r²SCAN": {"site_without_the_guest": {"neighbours": "10 Mo at a mean 2.85 Å"}, "guest_off_that_site_A": 0.43, "guest_to_neighbours_A": {"Mo": [2.82, 2.85, 2.87, 2.88, 2.98, 3.01, 3.13, 3.13, 3.31, 3.37]}, "largest_move_of_the_host_A": 0.15, "guest_Bader_charge_e": 1.37, "change_in_work_function_eV": -0.09, "segregation_energy_eV": -1.02}, "change_in_work_of_separation_eV_per_guest": {"r²SCAN": -0.26, "PBEsol": -0.31, "RPBE": -0.22}, "at_this_coverage": {"r²SCAN": {"J_m2": -0.04, "percent_of_the_clean_work": -1.0}}, "agreement": "The methods agree on the sign. In r²SCAN, PBEsol and RPBE it lowers the work of this parting, which isn't the easiest. They span 0.09 eV, or 29% of the largest."}}, "structure": {"about": "The lowest form at the boundary, relaxed in r²SCAN, in Å, from the guest outwards. The boundary is normal to z.", "cell": [[7.276, 6.806, 0.0], [-6.367, 6.806, 0.0], [0.0, 0.0, 25.746]], "atoms": "Sc 0.00 0.00 0.00; Mo -0.95 2.62 -0.10; Mo -2.83 -0.05 0.19; Mo 0.94 -2.25 -1.51; Mo 2.88 -0.07 0.21; Mo 0.93 -2.43 1.37; Mo 0.92 1.91 2.23; Mo 1.79 2.51 -0.11; Mo -0.91 -0.49 2.96; Mo -1.80 -2.19 -1.48; Mo -0.92 -0.25 -3.08; Mo -1.80 -2.36 1.35; Mo 0.87 2.16 -2.44; Mo -1.80 1.90 2.22; Mo 1.81 -0.48 2.96; Mo 1.81 -0.24 -3.07; Mo -1.84 2.15 -2.42; Mo -0.04 -4.37 -0.13; Mo -3.66 2.46 -0.12; Mo 3.65 -2.15 -1.46; Mo 3.63 -2.38 1.38; Mo 0.02 4.45 1.39; Mo 3.65 1.90 2.22; Mo -3.64 -0.49 2.96; Mo -3.65 -0.24 -3.06; Mo 0.00 -2.63 -4.01; Mo 0.02 -2.93 3.86; Mo 3.59 2.16 -2.44; Mo 0.03 4.66 -1.46; Mo 0.02 1.43 4.70; Mo -2.76 -4.32 -0.12; Mo -0.01 1.73 -4.85; Mo -4.53 -2.16 -1.46; Mo -4.53 -2.39 1.38; Mo -0.96 -4.65 -2.46; Mo -4.55 1.91 2.22; Mo -5.41 -0.08 0.24; Mo 4.55 -0.48 2.97; Mo -0.91 -4.91 2.22; Mo 5.46 -0.07 0.20; Mo 4.53 -0.23 -3.06; Mo -2.74 -2.63 -4.00; Mo 2.74 -2.63 -4.01; Mo 1.78 -4.63 -2.44; Mo -2.71 -2.93 3.85; Mo -0.89 3.88 3.87; Mo 2.75 -2.93 3.87; Mo -2.72 1.44 4.69; Mo 2.75 1.43 4.70; Mo 0.92 -0.99 5.51; Mo 0.90 -0.69 -5.66; Mo 1.84 3.87 3.86; Mo 2.72 1.73 -4.85; Mo -2.74 1.73 -4.85; Mo -0.92 4.18 -3.99; Mo -1.81 -0.99 5.50; Mo -1.83 -0.69 -5.65; Mo 1.81 4.18 -4.00; Mo 3.64 -0.99 5.52; Mo 3.62 -0.69 -5.65; Mo -6.36 -0.48 2.96; Mo -6.37 -0.22 -3.05; Mo 0.90 -5.08 -4.86; Mo 0.92 -5.37 4.69; Mo -4.54 -0.99 5.51; Mo 0.92 3.37 6.37; Mo -1.84 -5.08 -4.86; Mo -0.93 -3.11 -6.51; Mo -0.90 -3.44 6.37; Mo -4.57 -0.68 -5.65; Mo -0.90 0.93 7.24; Mo 5.47 1.43 4.70; Mo -1.81 3.37 6.37; Mo 1.80 -3.11 -6.52; Mo 1.83 -3.44 6.37; Mo 1.83 0.93 7.24; Mo -0.92 1.26 -7.37; Mo 0.89 3.70 -6.51; Mo 1.80 1.26 -7.37; Mo -1.83 3.70 -6.51; Mo 0.01 5.81 5.52; Mo 3.65 3.37 6.37; Mo -3.66 -3.11 -6.51; Mo -3.62 0.93 7.24; Mo 0.00 -1.48 8.02; Mo -0.02 -1.15 -8.19; Mo -3.65 1.26 -7.37; Mo -0.02 6.12 -5.65; Mo -2.72 -1.48 8.02; Mo 2.73 -1.48 8.02; Mo 4.56 0.93 7.24; Mo 2.71 -1.15 -8.19; Mo -2.75 -1.15 -8.19; Mo 4.53 1.26 -7.37; Mo -0.01 -5.55 -7.37; Mo 0.01 -5.87 7.24; Mo 0.00 2.85 8.88; Mo -0.03 3.21 -9.02; Mo -0.90 5.32 8.02; Mo -2.73 2.85 8.88; Mo 2.73 2.85 8.88; Mo 0.88 -3.59 -9.02; Mo 0.91 -3.96 8.88; Mo 1.82 5.33 8.02; Mo -1.85 -3.59 -9.02; Mo -1.82 -3.96 8.88; Mo 5.43 -1.15 -8.19; Mo 0.90 0.46 9.85; Mo -5.48 -1.15 -8.19; Mo 2.70 3.21 -9.02; Mo -2.75 3.21 -9.02; Mo 0.90 0.79 -9.92; Mo -1.83 0.46 9.85; Mo -1.83 0.79 -9.92; Mo 3.63 0.46 9.85; Mo 3.63 0.79 -9.92; Mo -0.87 -1.96 10.41; Mo 1.86 -1.96 10.41; Mo -0.93 -1.60 -10.66; Mo -4.56 0.47 9.85; Mo 1.80 -1.60 -10.66; Mo -4.56 0.79 -9.92; Mo -3.60 -1.96 10.41; Mo -3.65 -1.60 -10.66; Mo 0.95 4.85 10.41; Mo 4.58 -1.96 10.41; Mo -0.92 -6.02 -9.92; Mo 4.53 -1.60 -10.66; Mo 6.36 0.46 9.85; Mo -0.95 2.43 11.44; Mo 1.78 2.43 11.44; Mo -0.92 2.72 -11.52; Mo 0.89 5.21 -10.66; Mo 1.81 2.72 -11.52; Mo -0.01 -4.09 -11.52; Mo -0.04 -4.38 11.44; Mo -3.68 2.43 11.44; Mo -3.65 2.72 -11.52; Mo -2.74 -4.09 -11.52; Mo 4.51 2.43 11.44; Mo -0.05 0.40 -12.61; Mo 2.68 0.40 -12.61; Mo -2.78 0.40 -12.61; Mo 0.92 -2.11 12.73; Mo -1.80 -2.11 12.73; Mo 3.65 -2.11 12.73; Mo 0.02 4.69 12.73; Mo -4.53 -2.11 12.73; Mo 5.41 0.40 -12.61; Mo -5.51 0.40 -12.61"}, "run_times": ["relaxations with the learned potential PET-MAD, which propose the guest's sites, 3 runs (128 to 150 atoms): 74 to 154 s each on 16 vCPUs (AMD EPYC, Intel Xeon).", "r²SCAN relaxation, 13 runs (128 to 150 atoms): 177 to 2,027 s each on 8 vCPUs (AMD EPYC, Intel Xeon).", "r²SCAN single point, with a search for lower electronic states, in the DFT code (128 atoms): 340 s on 16 vCPUs (AMD EPYC).", "r²SCAN single point, with a search for lower electronic states, in the DFT code, 3 runs (128 to 150 atoms): 33 to 58 s each on one H200.", "PBEsol stresses of the perfect crystal, for its lattice, in the DFT code (1 atoms): 5 s on 16 vCPUs (AMD EPYC).", "PBEsol single point, with a search for lower electronic states, in the DFT code, 3 runs (128 to 150 atoms): 22 to 28 s each on one H200.", "PBEsol single point, with a search for lower electronic states, in the DFT code, 2 runs (128 to 150 atoms): 144 to 615 s each on 16 vCPUs (AMD EPYC, AMD EPYC 9755).", "RPBE stresses of the perfect crystal, for its lattice, in the DFT code (1 atoms): 4 s on 16 vCPUs (AMD EPYC).", "RPBE single point, with a search for lower electronic states, in the DFT code, 3 runs (128 to 150 atoms): 20 to 27 s each on one H200.", "RPBE single point, with a search for lower electronic states, in the DFT code, 2 runs (128 to 150 atoms): 100 to 690 s each on 16 vCPUs (AMD EPYC, AMD EPYC 9755).", "r²SCAN single point, with a search for lower electronic states, in the DFT code, 10 runs (150 to 151 atoms): 40 to 99 s each on one H100.", "r²SCAN relaxation (150 atoms): 15 s on one H200.", "r²SCAN relaxation, 5 runs (150 to 151 atoms): 21 to 23 s each on one H100.", "PBEsol single point, with a search for lower electronic states, in the DFT code, 2 runs (150 atoms): 29 to 37 s each on one H100.", "RPBE single point, with a search for lower electronic states, in the DFT code, 2 runs (150 atoms): 33 to 52 s each on one H100."]}